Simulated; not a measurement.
{"formula": "Cm4VO4Se4", "space_group": "C2/m", "property": "orbital make-up of the electronic states", "method": {"name": "r²SCAN, with Löwdin's projections of the states", "program": "our DFT code", "known_error": "In our tests on 61 crystals, our DFT code and VASP agreed within 0.05 eV on a centre and 1 point on a share nine times in ten, but another choice of orbitals often changes a share by 10 to 60% of itself, and typically moves a centre by 0.1 eV, or by 0.3 for an early metal's d and 0.7 for a metal's p."}, "notes": ["Our DFT code projects the states on free atoms' orbitals, made orthogonal by Löwdin's method, and our own script averages over energy, so counts and shares are approximate.", "A shell's centre is the mean energy of the middle 80% of its filled states, over all its element's atoms, and its marks are the means around their 10% and 90% points. Its count includes its share of the bonds, so a formally empty shell has one too.", "What a shell has below the lowest energy that is counted, as in the 2s bands of N, O and F, is left out, so its count can be short.", "Energies are from the valence-band top, and states are counted down to −12 eV. A shell may have gaps between its marks, so its centre is a mean and needn't be a level. Weight in a distant band can pull a mark far out, and the centre too.", "In reality the 5f states of Cm are much changed by spin–orbit coupling and by correlation, which are left out, so their figures are only a rough guide.", "The shares of the highest filled and the lowest empty state are means over any states that are degenerate with them. Those within 0.3 eV can differ, since a flatter band nearby can outweigh that state.", "The rest of the states lies in shells that aren't named, such as most elements' outer s, or in no orbital, as between the atoms. Most metals' empty p shells aren't projected on, so their neighbours' counts and shares take in part of that weight.", "The d shell of Cm is wide enough to take in part of the neighbours' states, so its weight in the filled states can be too high.", "These states are calculated without spin–orbit coupling, which would split Se 4p.", "The remaining notes are on the crystal's structure and ground state.", "Nearly all the compounds of Cm from which the hull is built are copies of like elements' compounds, so a missing competing phase is likelier than usual.", "With spin–orbit coupling a gap in r²SCAN is usually too narrow, so it needn't be nearer the real one than the gap without.", "r²SCAN can choose the wrong magnetic order, or give one to a crystal that really has none."], "caution": "The crystal's structure or ground state is in some doubt; see the notes after the results.", "structure": {"cell": {"a": 16.139, "b": 3.817, "c": 9.655, "beta": 118.33}, "sites": [["Cm", "4i", 0.2232, 0, 0.3193], ["Cm", "4i", 0.4764, 0, 0.6701], ["V", "2a", 0, 0, 0], ["O", "4i", 0.0498, 0, 0.2146], ["O", "4i", 0.3179, 0, 0.591], ["Se", "4i", 0.1161, 0, 0.6318], ["Se", "4i", 0.3833, 0, 0.9836]], "relaxed_in": "r²SCAN", "starting_structure": "a guess, made by putting other elements into another crystal's structure, with its cell estimated from like compounds, by learned potentials and a fit to DFT's volumes"}, "values": {"filled_shells": {"Cm 6d": {"electrons_per_atom": 1.4, "centre_eV": -3.4, "lower_mark_eV": -7.9, "upper_mark_eV": -1.0}, "Cm 5f": {"electrons_per_atom": 7.1, "centre_eV": -2.1, "lower_mark_eV": -3.1, "upper_mark_eV": -1.3}, "V 3d": {"electrons_per_atom": 3.3, "centre_eV": -2.72, "lower_mark_eV": -5.6, "upper_mark_eV": -0.4}, "O 2p": {"electrons_per_atom": 4.8, "centre_eV": -4.03, "lower_mark_eV": -5.4, "upper_mark_eV": -1.6}, "Se 4p": {"electrons_per_atom": 4.6, "centre_eV": -1.76, "lower_mark_eV": -3.5, "upper_mark_eV": -0.4}}, "shares_within_0.3_eV_of_the_valence_band_top_percent": {"Se 4p": 66, "V 3d": 11, "Cm 5f": 8, "O 2p": 6, "Cm 6d": 6, "the rest": 2}, "shares_within_0.3_eV_of_the_conduction_band_bottom_percent": {"V 3d": 74, "O 2p": 14, "Se 4p": 5, "Cm 6d": 3, "Cm 5f": 2, "the rest": 2}, "shares_of_the_highest_filled_state_percent": {"Se 4p": 80, "Cm 5f": 7, "O 2p": 6, "Cm 6d": 4, "the rest": 3}, "shares_of_the_lowest_empty_state_percent": {"V 3d": 80, "O 2p": 12, "Cm 6d": 5, "Cm 5f": 1, "Se 4p": 1}}, "ground_state": {"method": "r²SCAN", "program": "our DFT code", "energy_above_hull_meV_per_atom": 0, "magnetic_order": "antiferromagnetic"}, "notes_on_the_results": {"notes": ["The remaining notes are on the crystal's structure and ground state.", "The ground state's band edges weren't searched for again with spin–orbit coupling, so its gap with that may be too wide.", "Without a U, the gap in r²SCAN of a compound with moments on an open d shell can be several times too narrow."]}, "run_times": {"this_property": ["Our DFT code, r²SCAN single point with density of states (26 atoms, 72 k-points, 360-point k-mesh for the density of states, spin-polarised): 7.2 min on 16 vCPUs (Intel Xeon)."]}}